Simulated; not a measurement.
{"property": "ideal strength in uniaxial strain", "host": "TaAl3", "host_structure": "D0₂₂", "load": "uniaxial strain normal to (1 0 0)", "series": ["Ideal strengths of D0₂₂ TaAl3", "The ideal strength of D0₂₂ crystals in uniaxial strain normal to (1 0 0)"], "definition": "The crystal is stretched along z, the normal to (1 0 0), with that plane's lattice held, as in a film on a rigid substrate. Its atoms relax, and its planes may slide. The x axis is along [0 1 0]. The ideal strength is the first peak of the true stress against the engineering strain, along a path that keeps the cell's periodicity and the symmetry that the load leaves. It is an upper bound for a crystal with no defects, and real ones usually fail far below it.", "method": "r²SCAN, PBEsol and RPBE each relaxed the crystal and followed its own path, in VASP 6.6.1 (a patched build), in a cell of 4 atoms with 3,087 k-points and Methfessel–Paxton smearing of 0.2 eV. All values are from plane waves to 600 eV and the PAW datasets Ta_sv_GW and Al. Stresses were corrected for the basis's Pulay stress. An optimiser of ours relaxed whatever the load's symmetry leaves free, until what was left should change the stress by about 1% or 0.02 GPa, though a point, even the peak, can be some 6% high where the crystal is about to give way. The highest point was then nudged, within that symmetry, and relaxed again more tightly. A fall of under 2% or 0.12 GPa isn't counted as a peak. The peak is the highest calculated point, so its strain can be off by half a step, and its stress can be about 2% low. The runs had no spin, and at the highest stress a start from parallel moments found no lower state. r²SCAN's path was tested near its highest stress, and further back if it was unstable there. The test took the phonons by finite displacements (Phonopy), at the 8 wavevectors of a supercell of 32 atoms with 128 k-points, and long waves in every direction from the elastic constants under that stress. It misses instabilities at other wavevectors, and any that has healed by that strain. Wavevectors are in the conventional cell's reciprocal vectors. There is no spin–orbit coupling, zero-point motion or temperature.", "known_errors": "Values of this sort haven't been checked against measurements. In a sample of cases, a finer k-mesh with less smearing moved most peaks by under 1%, but several metals' by up to 7%. Where a curve pauses, the mesh can also decide whether that pause counts as the first peak, and so change the value severalfold. Single points in a second code, our DFT code, on the same structures gave most peak stresses within 2%, and all over 1 GPa within 6%. A metal's first slope is less certain than its peak. ", "peak_stress_GPa": {"r2SCAN": 32.2, "PBEsol": 29.3, "RPBE": 26.8}, "agreement": "The methods span 5.4 GPa, or 18% of their mean size.", "strain_at_the_peak_percent": {"r2SCAN": 24.0, "PBEsol": 27.0, "RPBE": 24.0}, "how_the_path_ends": {"r2SCAN, PBEsol and RPBE": "The stress passes through a smooth peak."}, "earlier_instability": "In r²SCAN the path becomes unstable at about 15.5% strain and 28.0 GPa, which is 87% of its highest stress, by a soft phonon at q = (0, 0, 1). Beyond that the crystal would leave this path. It may fail there, or turn into a less symmetric form that carries more, which wasn't followed.", "peak_stress_over_modulus_under_this_load_r2SCAN": 0.119, "unstrained_crystal": {"space_group": "I4/mmm (139)", "conventional_cell_to_which_the_indices_refer": {"r2SCAN": {"a_ang": 3.833, "c_ang": 8.496}, "PBEsol": {"a_ang": 3.83, "c_ang": 8.503}, "RPBE": {"a_ang": 3.882, "c_ang": 8.61}}, "modulus_under_this_load_from_the_elastic_constants_r2SCAN_GPa": 271, "the_same_from_a_parabola_through_the_path's_first_three_points_r2SCAN_GPa": 271, "structure_r2SCAN": {"cell_ang": [[1.916, 4.248, -1.916], [-1.916, 4.248, 1.916], [1.916, -4.248, 1.916]], "atoms_ang": ["Ta 0.000 0.000 0.000", "Al 0.000 4.248 0.000", "Al 1.916 2.124 0.000", "Al 0.000 2.124 1.916"]}}, "path_r2SCAN": {"columns": ["strain_percent", "stress_GPa", "energy_meV_per_atom", "volume_change_percent", "the_Al–Al_bond_that_stretches_most_ang"], "rows": ["0.0 | 0.02 | 0.0 | 0.0 | 2.71", "1.2 | 3.19 | 1.9 | 1.2 | 2.727", "3.0 | 7.63 | 11.5 | 3.0 | 2.751", "6.0 | 14.2 | 43.7 | 6.0 | 2.793", "9.0 | 19.7 | 93.6 | 9.0 | 2.835", "12.0 | 24.1 | 157.9 | 12.0 | 2.878", "15.0 | 27.5 | 233.7 | 15.0 | 2.921", "18.0 | 30.1 | 318.2 | 18.0 | 2.965", "21.0 | 31.6 | 408.6 | 21.0 | 3.009", "24.0 | 32.2 | 501.9 | 24.0 | 3.054", "27.0 | 32.0 | 595.8 | 27.0 | 3.099", "30.0 | 31.3 | 688.4 | 30.0 | 3.144"]}, "tests_of_stability_r2SCAN": {"columns": ["strain_percent", "lowest_phonon", "stiffness_of_the_softest_long_wave_GPa"], "rows": ["12.0 | 1.70 THz at q = (0, 0, 1) | 37.4", "15.0 | 0.68 THz at q = (0, 0, 1) | 17.2", "18.0 | 1.50i THz at q = (0, 0, 1) | 1.6", "21.0 | 2.10i THz at q = (0, 0, 1) | -6.0"]}, "path_PBEsol_strain_percent_and_stress_GPa": "0.0 -0.01; 1.2 3.03; 3.0 7.28; 6.0 13.5; 9.0 18.6; 12.0 22.7; 15.0 25.8; 18.0 27.8; 21.0 28.8; 24.0 29.2; 27.0 29.3; 30.0 28.9; 33.0 27.8", "path_RPBE_strain_percent_and_stress_GPa": "0.0 0.0; 1.2 2.81; 3.0 6.73; 6.0 12.5; 9.0 17.2; 12.0 20.9; 15.0 23.7; 18.0 25.5; 21.0 26.4; 24.0 26.8; 27.0 26.7; 30.0 26.1", "at_the_highest_stress_r2SCAN": {"space_group": "Immm (71)", "stresses_xx_yy_zz_yz_xz_xy_GPa_tension_positive": [13.0, 5.55, 32.2, 0.0, 0.0, 0.0], "bonds_in_the_cell_with_their_lengths_unstrained_and_here_ang": ["4 Ta–Al: 2.71 to 3.05", "4 Al–Al: 2.71 to 3.05", "4 Ta–Al: 2.86 to 3.21", "4 Al–Al: 2.86 to 3.16", "4 Al–Al: 2.86 to 2.89", "4 Ta–Al: 2.86 to 2.84"], "structure": {"cell_ang": [[1.916, 4.248, -2.376], [-1.916, 4.248, 2.376], [1.916, -4.248, 2.376]], "atoms_ang": ["Ta 0.000 0.000 0.000", "Al 0.000 4.248 0.000", "Al 1.916 2.089 0.000", "Al 0.000 2.159 2.376"]}}, "run_times": ["r²SCAN relaxation of the crystal, in VASP (4 atoms): 631 s on 16 vCPUs (AMD EPYC).", "r²SCAN relaxations along the path, in VASP, 2 runs (4 atoms): 973 to 1,250 s each on 16 vCPUs (AMD EPYC, Intel Xeon).", "r²SCAN single point at the peak, and a trial of moments, in VASP (4 atoms): 899 s on 16 vCPUs (AMD EPYC).", "r²SCAN phonons and stiffness of the unstrained crystal, in VASP (32 atoms): 1,838 s on 32 vCPUs (Intel Xeon).", "r²SCAN phonons and stiffness of the strained crystal, in VASP, 4 runs (32 atoms): 3,042 to 4,548 s each on 32 vCPUs (AMD EPYC).", "PBEsol relaxation of the crystal, in VASP (4 atoms): 64 s on 16 vCPUs (AMD EPYC).", "PBEsol relaxations along the path, in VASP (4 atoms): 679 s on 16 vCPUs (AMD EPYC).", "RPBE relaxation of the crystal, in VASP (4 atoms): 93 s on 16 vCPUs (AMD EPYC).", "RPBE relaxations along the path, in VASP (4 atoms): 736 s on 16 vCPUs (Intel Xeon)."]}